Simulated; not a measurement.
{"material": "P-4m2 HgCdTe₂(100) [zincblende (110)] on R-3c AlF₃(01-12)", "family": "junctions of semiconductors and insulators", "design": {"substrate": "AlF3", "film": "HgCdTe2", "fit": 1}, "method": "One abrupt interface between two stoichiometric slabs in vacuum, at 0 K, with the film strained to the substrate. Indices are on the axes of each space group's standard setting. Each crystal was relaxed beforehand in r²SCAN+rVV10 in VASP. The learned potential PET-MAD ranked its faces and endings, and with D3 chose the arrangement, and but for magnetic metals and some other magnets set the film's thinning and inner displacements and each slab's far face, which DFT holds as they are. r²SCAN+rVV10 in our DFT code (PAW, 480 eV, dipole correction) relaxed up to 6 Å on each side of the interface, and the same atoms of each slab alone, for up to three pairs of endings. The values are those of the pair with the highest work of separation less the cost of its two cuts, which is the potential's less what the bare slabs gain in DFT. Band edges are those of the unstrained bulk crystals in HSE06, plus any spin–orbit shift from r²SCAN in VASP, lined up by the atoms' potentials in each slab's middle, and followed to the interface along any field there.", "check_against_measurements": {"summary": "The valence offsets were compared with published measurements on 103 pairs, whatever face was measured, and the conduction offsets on 40, many of them derived from measured gaps. They were 0.91 and 0.93 eV off (root mean square). Half of the valence offsets were within 0.38 eV, but 19 missed by over 1 eV, and the worst by 3.9 eV. Sorted afterwards, those with a face that is said to be made neutral by a partly filled plane, or with a warning of a field, did no better than predicting no change, and those with a gap of over 6 eV were about 1.2 eV off. The work and the dipole are unchecked. About a fifth of the library was added after this comparison: most of its magnets, ordered alloys and semimetals, every crystal of over 24 atoms, and those with Pr, Nd or a noble gas.", "properties": {"valence offset": {"bar": "missed, with a mean error in a change of 0.92 eV, against a bar of 0.35 and 1.76 for predicting no change", "least_change_taken_as_resolved": "0.95 eV"}, "conduction offset": {"bar": "missed, with a mean error in a change of 0.70 eV, against a bar of 0.35 and 1.42 for predicting no change", "least_change_taken_as_resolved": "0.95 eV"}}}, "known_limit": "Our DFT code often warns that a k-mesh, which is shifted off Γ, lacks the crystal's symmetry. For 107 bulk crystals with that warning, the HSE06 gaps were within 0.1 eV of VASP's. Its effect on the slabs is untested.", "warnings": ["Spin–orbit coupling may close or invert HgCdTe₂'s gap, which these edges don't allow for, so they may be out by a few tenths of an eV.", "Under this face, HgCdTe₂'s ordered cell has planes with unlike shares of Hg and Cd, where a random alloy's are alike. So its bare levels and the values belong to this ordering and ending, and needn't be the alloy's.", "HgCdTe₂ is a small ordered cell, which stands for a crystal whose mixed atoms are usually disordered. Its gap and band edges may differ from a random one's by a few tenths of an eV.", "Nothing tests how far the two crystals would react in time, or whether this interface could be grown. Other faces, endings or oxygen contents can give very different values."], "caution": "Some of these results are doubtful; see the notes after them.", "substrate": {"formula": "AlF3", "space_group": "R-3c", "lattice_lengths_A": [4.795, 4.795, 12.48], "face": "(01-12)", "cells_in_the_ending": 1, "outer_planes_before_relaxing": "F, F₂ at 1.4 Å, Al₂ at 1.7 Å, F₂ at 2.1 Å (the cut goes through a plane of F₂, and leaves it partly filled, with F)", "on_the_relaxed_bare_face": "each element's outermost atom lies at a depth of 0.0 Å for F and 1.6 Å for Al", "hse06_gap_eV": 10.75, "r2scan_rvv10_gap_without_spin_orbit_coupling_eV": 9.22, "spin_orbit_coupling_included": false, "bare_ionisation_energy_eV": 13.57, "bare_electron_affinity_eV": 2.83}, "film": {"formula": "HgCdTe2", "space_group": "P-4m2", "lattice_lengths_A": [4.609, 4.609, 6.555], "face": "(100)", "cells_in_the_ending": 1, "outer_planes_before_relaxing": "CdTe, HgTe at 2.3 Å", "on_the_relaxed_bare_face": "each element's outermost atom lies at a depth of 0.0 Å for Te, 0.8 Å for Cd and 2.3 Å for Hg", "note": "The lattice lengths are the unstrained crystal's, and the bare levels the strained film's.", "hse06_gap_eV": 0.43, "r2scan_rvv10_gap_without_spin_orbit_coupling_eV": 0.29, "spin_orbit_coupling_included": true, "bare_ionisation_energy_eV": 5.15, "bare_electron_affinity_eV": 4.71}, "fit": "3 cells of HgCdTe₂(100) on 4 of AlF₃(01-12), with [010] along [2-1-10], in 95.8 Å² and 252 atoms; the film is strained by +4.0% and +1.6% in the plane and −2.2% along its normal", "values": {"valence_offset_eV": 7.15, "conduction_offset_eV": -3.17, "work_of_separation_J_per_m2": 0.39, "shortest_distance_across_A": 2.3, "interface_dipole_eV": -1.28, "alignment": "straddling (type I), with the lower conduction edge in HgCdTe₂ and the higher valence edge in HgCdTe₂"}, "standard_errors": {}, "definitions": {"valence_offset_eV": "The film's valence edge less the substrate's.", "conduction_offset_eV": "The film's conduction edge less the substrate's.", "work_of_separation_J_per_m2": "The energy to part the interface into two relaxed slabs, with the film still strained.", "shortest_distance_across_A": "The shortest distance between an atom of the substrate and one of the film.", "interface_dipole_eV": "How far joining raises the film's levels against the substrate's, from where a common vacuum level puts them."}, "search": ["the learned potential PET-MAD, with D3's dispersion, relaxed 32 placings of 2 pairs of endings, and has a work of separation of 0.42 J/m² for this one", "AlF₃ ends, before relaxing and in one cell of its face, in F, F₂ at 1.4 Å, Al₂ at 1.7 Å, F₂ at 2.1 Å (the cut goes through a plane of F₂, and leaves it partly filled, with F)", "HgCdTe₂ ends, before relaxing and in one cell of its face, in CdTe, HgTe at 2.3 Å", "HgCdTe₂'s indices are on its ordered cell's axes, and its (100) is the (110) face of its parent zincblende"], "other_endings": ["in the same DFT with HgCdTe₂ ending in HgTe, CdTe at 2.3 Å, which ranks 0.09 J/m² behind: valence offset +7.16 eV, conduction offset −3.16 eV, dipole −1.21 eV and work of separation 0.29 J/m², with a bare ionisation energy of 5.21 eV for HgCdTe₂ and Hg–F nearest across (its joined cell's furthest atom, of Hg, moved 1.07 Å)"], "bonding": "shortest distance across 2.30 Å (Cd–F, the film's atom first); contacts within 1.17 times their covalent radii and 0.7 Å of both atoms' shortest: Cd–F 2.1 per nm² at 2.30–2.35 Å, Te–Al 2.1 per nm² at 2.99–3.01 Å", "structure": {"cell_A": [[4.795, 0.0, 0.0], [0.0, 19.988, 0.0], [0.0, 0.0, 56.0]], "symbols": "F F F Al Al F F F F F F Al Al F F F F F F Al Al F F F F F F Al Al F F F F F F Al Al F F F F F F Al Al F F F F F F Al Al F F F F F F Al Al F F F F F F Al Al F F F F F F Al Al F F F F F F Al Al F F F F F F Al Al F F F F F F Al Al F F F F F F Al Al F F F F F F Al Al F F F F F F Al Al F F F F F F Al Al F F F F F F Al Al F F F F F F Al Al F F F F F F Al Al F F F F F F Al Al F F F F F F Al Al F F F F F F Al Al F F F F F F Al Al F F F Hg Te Cd Te Hg Te Cd Te Hg Te Cd Te Hg Te Cd Te Hg Te Cd Te Hg Te Cd Te Hg Te Cd Te Hg Te Cd Te Hg Te Cd Te Hg Te Cd Te Hg Te Cd Te Hg Te Cd Te Hg Te Cd Te Hg Te Cd Te Hg Te Cd Te", "substrate_atoms": 192, "positions_from_the_learned_potential_A": [[4.31, 1.12, 6.59], [1.52, 2.05, 7.97], [1.11, 4.5, 7.91], [0.03, 0.99, 8.17], [2.39, 3.46, 8.52], [3.43, 4.88, 8.63], [3.85, 2.48, 8.68], [1.85, 3.39, 10.16], [0.47, 0.88, 10.02], [3.83, 4.3, 11.46], [3.35, 1.81, 11.46], [2.4, 3.29, 11.86], [0.01, 0.79, 11.78], [0.96, 2.27, 12.18], [1.44, 4.77, 12.18], [4.31, 0.69, 13.56], [2.88, 3.19, 13.56], [1.44, 1.61, 14.94], [0.96, 4.11, 14.94], [4.8, 0.59, 15.29], [2.4, 3.09, 15.29], [3.35, 4.57, 15.64], [3.84, 2.07, 15.64], [1.91, 2.99, 17.02], [0.48, 0.49, 17.02], [3.84, 3.91, 18.4], [3.35, 1.41, 18.4], [2.4, 2.89, 18.74], [4.8, 0.4, 18.74], [0.96, 1.88, 19.09], [1.44, 4.38, 19.09], [4.31, 0.3, 20.47], [2.88, 2.8, 20.47], [1.46, 1.21, 21.91], [0.97, 3.69, 21.83], [4.79, 0.2, 22.19], [2.41, 2.7, 22.22], [3.38, 4.2, 22.56], [3.86, 1.69, 22.57], [1.98, 2.68, 24.0], [0.44, 0.09, 23.95], [3.82, 3.59, 25.42], [3.3, 1.05, 25.46], [2.36, 2.58, 25.83], [4.78, 0.1, 25.67], [0.88, 1.59, 25.92], [1.33, 4.11, 26.06], [2.71, 2.58, 27.47], [4.31, 6.12, 6.59], [1.52, 7.04, 7.97], [1.11, 9.5, 7.91], [0.03, 5.98, 8.17], [2.39, 8.46, 8.52], [3.43, 9.88, 8.63], [3.85, 7.48, 8.68], [1.85, 8.39, 10.16], [0.47, 5.88, 10.02], [3.83, 9.3, 11.46], [3.35, 6.81, 11.46], [2.4, 8.29, 11.86], [0.01, 5.79, 11.78], [0.96, 7.27, 12.18], [1.44, 9.77, 12.18], [4.31, 5.69, 13.56], [2.88, 8.19, 13.56], [1.44, 6.61, 14.94], [0.96, 9.11, 14.94], [4.8, 5.59, 15.29], [2.4, 8.09, 15.29], [3.35, 9.57, 15.64], [3.84, 7.07, 15.64], [1.91, 7.99, 17.02], [0.48, 5.49, 17.02], [3.84, 8.91, 18.4], [3.35, 6.41, 18.4], [2.4, 7.89, 18.74], [4.8, 5.39, 18.74], [0.96, 6.87, 19.09], [1.44, 9.37, 19.09], [4.31, 5.29, 20.47], [2.88, 7.79, 20.47], [1.48, 6.21, 21.82], [0.97, 8.69, 21.84], [0.02, 5.19, 22.13], [2.42, 7.69, 22.19], [3.37, 9.17, 22.58], [3.87, 6.68, 22.56], [1.92, 7.62, 23.95], [0.61, 5.09, 23.82], [3.8, 8.5, 25.48], [3.29, 5.94, 25.13], [2.34, 7.41, 25.7], [4.78, 5.03, 25.41], [0.76, 6.5, 25.94], [1.39, 8.94, 26.07], [2.78, 6.97, 27.28], [4.31, 11.12, 6.59], [1.52, 12.04, 7.97], [1.11, 14.5, 7.91], [0.03, 10.98, 8.17], [2.39, 13.46, 8.52], [3.43, 14.87, 8.63], [3.85, 12.48, 8.68], [1.85, 13.38, 10.16], [0.47, 10.88, 10.02], [3.83, 14.3, 11.46], [3.35, 11.8, 11.46], [2.4, 13.28, 11.86], [0.01, 10.79, 11.78], [0.96, 12.27, 12.18], [1.44, 14.76, 12.18], [4.31, 10.69, 13.56], [2.88, 13.18, 13.56], [1.44, 11.6, 14.94], [0.96, 14.1, 14.94], [4.8, 10.59, 15.29], [2.4, 13.09, 15.29], [3.35, 14.57, 15.64], [3.84, 12.07, 15.64], [1.91, 12.99, 17.02], [0.48, 10.49, 17.02], [3.84, 13.9, 18.4], [3.35, 11.41, 18.4], [2.4, 12.89, 18.74], [4.8, 10.39, 18.74], [0.96, 11.87, 19.09], [1.44, 14.37, 19.09], [4.31, 10.29, 20.47], [2.88, 12.79, 20.47], [1.47, 11.19, 21.85], [0.96, 13.69, 21.91], [0.02, 10.18, 22.15], [2.42, 12.68, 22.21], [3.36, 14.16, 22.58], [3.87, 11.66, 22.57], [1.96, 12.53, 23.99], [0.56, 10.04, 23.87], [3.83, 13.51, 25.49], [3.36, 10.9, 25.34], [2.39, 12.42, 25.75], [0.04, 9.93, 25.51], [0.88, 11.37, 26.04], [1.42, 13.92, 26.04], [2.78, 12.16, 27.41], [4.31, 16.11, 6.59], [1.52, 17.04, 7.97], [1.11, 19.49, 7.91], [0.03, 15.98, 8.17], [2.39, 18.45, 8.52], [3.43, 19.87, 8.63], [3.85, 17.47, 8.68], [1.85, 18.38, 10.16], [0.47, 15.87, 10.02], [3.83, 19.29, 11.46], [3.35, 16.8, 11.46], [2.4, 18.28, 11.86], [0.01, 15.78, 11.78], [0.96, 17.26, 12.18], [1.44, 19.76, 12.18], [4.31, 15.68, 13.56], [2.88, 18.18, 13.56], [1.44, 16.6, 14.94], [0.96, 19.1, 14.94], [4.8, 15.58, 15.29], [2.4, 18.08, 15.29], [3.35, 19.56, 15.64], [3.84, 17.07, 15.64], [1.91, 17.98, 17.02], [0.48, 15.49, 17.02], [3.84, 18.9, 18.4], [3.35, 16.4, 18.4], [2.4, 17.88, 18.74], [4.8, 15.39, 18.74], [0.96, 16.87, 19.09], [1.44, 19.37, 19.09], [4.31, 15.29, 20.47], [2.88, 17.79, 20.47], [1.46, 16.19, 21.92], [0.95, 18.68, 21.91], [4.79, 15.19, 22.21], [2.41, 17.69, 22.24], [3.35, 19.18, 22.57], [3.85, 16.67, 22.58], [2.02, 17.59, 24.05], [0.43, 15.08, 23.98], [3.82, 18.59, 25.56], [3.36, 16.01, 25.58], [2.38, 17.54, 25.86], [0.02, 14.99, 25.71], [0.94, 16.46, 26.08], [1.37, 19.06, 26.08], [2.69, 17.55, 27.57], [4.79, 16.62, 48.69], [2.39, 11.21, 49.41], [2.38, 12.79, 47.06], [4.78, 14.37, 47.01], [4.79, 16.16, 44.76], [2.39, 11.09, 44.76], [2.38, 12.81, 42.51], [4.78, 14.39, 42.51], [4.79, 16.16, 40.26], [2.39, 11.09, 40.25], [2.38, 12.81, 38.0], [4.78, 14.39, 38.0], [4.79, 16.16, 35.75], [2.39, 11.09, 35.75], [2.38, 12.81, 33.49], [4.78, 14.39, 33.5], [4.76, 16.09, 31.19], [2.43, 11.21, 31.25], [2.27, 13.26, 29.35], [4.68, 14.61, 28.79], [4.79, 9.96, 48.69], [2.39, 4.55, 49.41], [2.38, 6.13, 47.06], [4.78, 7.7, 47.01], [4.79, 9.49, 44.76], [2.39, 4.43, 44.76], [2.38, 6.15, 42.51], [4.78, 7.73, 42.51], [4.79, 9.49, 40.26], [2.39, 4.43, 40.25], [2.38, 6.15, 38.0], [4.78, 7.73, 38.0], [4.79, 9.49, 35.75], [2.39, 4.43, 35.75], [2.38, 6.15, 33.49], [4.78, 7.73, 33.5], [0.05, 9.65, 31.34], [2.4, 4.27, 31.18], [2.6, 6.66, 29.68], [0.2, 8.0, 29.17], [4.79, 3.29, 48.69], [2.39, 17.87, 49.41], [2.38, 19.45, 47.06], [4.78, 1.04, 47.01], [4.79, 2.83, 44.76], [2.39, 17.75, 44.76], [2.38, 19.48, 42.51], [4.78, 1.07, 42.51], [4.79, 2.83, 40.26], [2.39, 17.75, 40.25], [2.38, 19.48, 38.0], [4.78, 1.07, 38.0], [4.79, 2.83, 35.75], [2.39, 17.75, 35.75], [2.38, 19.48, 33.49], [4.78, 1.07, 33.5], [4.76, 2.6, 30.91], [2.36, 17.55, 31.44], [2.37, 19.2, 29.2], [4.76, 0.56, 28.81]], "relaxed_positions_A": [[4.31, 1.12, 6.59], [1.52, 2.05, 7.97], [1.11, 4.5, 7.91], [0.03, 0.99, 8.17], [2.39, 3.46, 8.52], [3.43, 4.88, 8.63], [3.85, 2.48, 8.68], [1.85, 3.39, 10.16], [0.47, 0.88, 10.02], [3.83, 4.3, 11.46], [3.35, 1.81, 11.46], [2.4, 3.29, 11.86], [0.01, 0.79, 11.78], [0.96, 2.27, 12.18], [1.44, 4.77, 12.18], [4.31, 0.69, 13.56], [2.88, 3.19, 13.56], [1.44, 1.61, 14.94], [0.96, 4.11, 14.94], [4.8, 0.59, 15.29], [2.4, 3.09, 15.29], [3.35, 4.57, 15.64], [3.84, 2.07, 15.64], [1.91, 2.99, 17.02], [0.48, 0.49, 17.02], [3.84, 3.91, 18.4], [3.35, 1.41, 18.4], [2.4, 2.89, 18.74], [4.8, 0.4, 18.74], [0.96, 1.88, 19.09], [1.44, 4.38, 19.09], [4.31, 0.3, 20.47], [2.88, 2.8, 20.47], [1.45, 1.21, 21.9], [0.97, 3.7, 21.82], [4.79, 0.2, 22.22], [2.41, 2.7, 22.24], [3.38, 4.2, 22.54], [3.85, 1.69, 22.56], [1.97, 2.69, 23.98], [0.4, 0.09, 23.97], [3.81, 3.61, 25.43], [3.29, 1.07, 25.44], [2.35, 2.58, 25.83], [4.76, 0.11, 25.72], [0.87, 1.61, 25.88], [1.32, 4.12, 26.06], [2.69, 2.6, 27.47], [4.31, 6.12, 6.59], [1.52, 7.04, 7.97], [1.11, 9.5, 7.91], [0.03, 5.98, 8.17], [2.39, 8.46, 8.52], [3.43, 9.88, 8.63], [3.85, 7.48, 8.68], [1.85, 8.39, 10.16], [0.47, 5.88, 10.02], [3.83, 9.3, 11.46], [3.35, 6.81, 11.46], [2.4, 8.29, 11.86], [0.01, 5.79, 11.78], [0.96, 7.27, 12.18], [1.44, 9.77, 12.18], [4.31, 5.69, 13.56], [2.88, 8.19, 13.56], [1.44, 6.61, 14.94], [0.96, 9.11, 14.94], [4.8, 5.59, 15.29], [2.4, 8.09, 15.29], [3.35, 9.57, 15.64], [3.84, 7.07, 15.64], [1.91, 7.99, 17.02], [0.48, 5.49, 17.02], [3.84, 8.91, 18.4], [3.35, 6.41, 18.4], [2.4, 7.89, 18.74], [4.8, 5.39, 18.74], [0.96, 6.87, 19.09], [1.44, 9.37, 19.09], [4.31, 5.29, 20.47], [2.88, 7.79, 20.47], [1.47, 6.21, 21.82], [0.97, 8.7, 21.81], [0.02, 5.19, 22.14], [2.41, 7.69, 22.2], [3.37, 9.18, 22.56], [3.87, 6.68, 22.54], [1.91, 7.63, 23.94], [0.59, 5.08, 23.81], [3.81, 8.5, 25.46], [3.3, 5.96, 25.1], [2.34, 7.41, 25.69], [4.78, 5.04, 25.42], [0.77, 6.51, 25.91], [1.4, 8.94, 26.04], [2.78, 6.93, 27.26], [4.31, 11.12, 6.59], [1.52, 12.04, 7.97], [1.11, 14.5, 7.91], [0.03, 10.98, 8.17], [2.39, 13.46, 8.52], [3.43, 14.87, 8.63], [3.85, 12.48, 8.68], [1.85, 13.38, 10.16], [0.47, 10.88, 10.02], [3.83, 14.3, 11.46], [3.35, 11.8, 11.46], [2.4, 13.28, 11.86], [0.01, 10.79, 11.78], [0.96, 12.27, 12.18], [1.44, 14.76, 12.18], [4.31, 10.69, 13.56], [2.88, 13.18, 13.56], [1.44, 11.6, 14.94], [0.96, 14.1, 14.94], [4.8, 10.59, 15.29], [2.4, 13.09, 15.29], [3.35, 14.57, 15.64], [3.84, 12.07, 15.64], [1.91, 12.99, 17.02], [0.48, 10.49, 17.02], [3.84, 13.9, 18.4], [3.35, 11.41, 18.4], [2.4, 12.89, 18.74], [4.8, 10.39, 18.74], [0.96, 11.87, 19.09], [1.44, 14.37, 19.09], [4.31, 10.29, 20.47], [2.88, 12.79, 20.47], [1.46, 11.2, 21.85], [0.95, 13.69, 21.9], [0.01, 10.18, 22.16], [2.41, 12.68, 22.22], [3.36, 14.16, 22.56], [3.86, 11.66, 22.56], [1.97, 12.52, 23.98], [0.54, 10.04, 23.87], [3.83, 13.5, 25.45], [3.37, 10.92, 25.34], [2.39, 12.43, 25.75], [0.03, 9.94, 25.53], [0.88, 11.39, 26.03], [1.42, 13.93, 26.01], [2.78, 12.17, 27.4], [4.31, 16.11, 6.59], [1.52, 17.04, 7.97], [1.11, 19.49, 7.91], [0.03, 15.98, 8.17], [2.39, 18.45, 8.52], [3.43, 19.87, 8.63], [3.85, 17.47, 8.68], [1.85, 18.38, 10.16], [0.47, 15.87, 10.02], [3.83, 19.29, 11.46], [3.35, 16.8, 11.46], [2.4, 18.28, 11.86], [0.01, 15.78, 11.78], [0.96, 17.26, 12.18], [1.44, 19.76, 12.18], [4.31, 15.68, 13.56], [2.88, 18.18, 13.56], [1.44, 16.6, 14.94], [0.96, 19.1, 14.94], [4.8, 15.58, 15.29], [2.4, 18.08, 15.29], [3.35, 19.56, 15.64], [3.84, 17.07, 15.64], [1.91, 17.98, 17.02], [0.48, 15.49, 17.02], [3.84, 18.9, 18.4], [3.35, 16.4, 18.4], [2.4, 17.88, 18.74], [4.8, 15.39, 18.74], [0.96, 16.87, 19.09], [1.44, 19.37, 19.09], [4.31, 15.29, 20.47], [2.88, 17.79, 20.47], [1.45, 16.2, 21.91], [0.95, 18.69, 21.9], [4.8, 15.19, 22.23], [2.4, 17.69, 22.25], [3.34, 19.18, 22.55], [3.85, 16.67, 22.56], [2.01, 17.6, 24.03], [0.42, 15.08, 23.98], [3.81, 18.6, 25.54], [3.35, 16.02, 25.55], [2.38, 17.54, 25.85], [0.01, 15.0, 25.74], [0.93, 16.48, 26.04], [1.38, 19.06, 26.05], [2.67, 17.53, 27.55], [4.79, 16.62, 48.63], [2.39, 11.21, 49.35], [2.38, 12.79, 47.0], [4.78, 14.37, 46.95], [4.78, 16.16, 44.7], [2.38, 11.1, 44.7], [2.38, 12.82, 42.45], [4.78, 14.4, 42.45], [4.78, 16.16, 40.19], [2.38, 11.1, 40.19], [2.38, 12.82, 37.94], [4.78, 14.4, 37.94], [4.78, 16.16, 35.69], [2.38, 11.1, 35.68], [2.38, 12.82, 33.43], [4.78, 14.4, 33.43], [4.73, 16.11, 31.18], [2.42, 11.24, 31.17], [2.25, 13.33, 29.32], [4.65, 14.68, 28.71], [4.79, 9.96, 48.63], [2.39, 4.55, 49.35], [2.38, 6.13, 47.0], [4.78, 7.71, 46.95], [4.78, 9.5, 44.7], [2.38, 4.43, 44.7], [2.38, 6.16, 42.45], [4.78, 7.74, 42.45], [4.78, 9.5, 40.19], [2.38, 4.43, 40.19], [2.38, 6.16, 37.94], [4.78, 7.74, 37.94], [4.78, 9.5, 35.69], [2.38, 4.43, 35.68], [2.38, 6.16, 33.43], [4.78, 7.74, 33.43], [0.04, 9.69, 31.33], [2.38, 4.3, 31.09], [2.56, 6.73, 29.66], [0.16, 8.08, 29.11], [4.79, 3.3, 48.63], [2.39, 17.88, 49.35], [2.38, 19.46, 47.0], [4.78, 1.05, 46.95], [4.78, 2.84, 44.7], [2.38, 17.76, 44.7], [2.38, 19.48, 42.45], [4.78, 1.07, 42.45], [4.78, 2.84, 40.19], [2.38, 17.76, 40.19], [2.38, 19.48, 37.94], [4.78, 1.07, 37.94], [4.78, 2.84, 35.69], [2.38, 17.76, 35.68], [2.38, 19.48, 33.43], [4.78, 1.07, 33.43], [4.74, 2.62, 30.89], [2.34, 17.57, 31.38], [2.31, 19.21, 29.16], [4.71, 0.55, 28.7]], "largest_force_eV_per_A": 0.121}, "notes_on_the_results": {"warnings": ["AlF₃'s bare levels, and so the dipole, are those of its partly filled plane, and may be far from a real surface's. So may the line-up, where the crystals hardly bond."]}, "run_times": ["structure search with the learned potential PET-MAD and D3 (252 atoms): 1,031 s on 16 vCPUs (AMD EPYC).", "r²SCAN+rVV10 potentials and edges of a bulk crystal in our DFT code, 2 runs (4 to 8 atoms): 4 to 9 s each on 16 vCPUs (AMD EPYC).", "HSE06 band edges of a bulk crystal in our DFT code, 2 runs (4 to 8 atoms): 8 to 10 s each on 16 vCPUs (AMD EPYC, Intel Xeon).", "r²SCAN+rVV10 relaxation of a slab in our DFT code, 5 runs (60 to 252 atoms): 97 to 2,946 s each on 16 vCPUs (Intel Xeon).", "r²SCAN+rVV10 single point of a slab in our DFT code, 2 runs (252 atoms): 362 to 534 s each on 60 vCPUs (Intel Xeon).", "r²SCAN+rVV10 single point of a slab in our DFT code, 3 runs (60 to 192 atoms): 106 to 291 s each on 16 vCPUs (Intel Xeon)."]}